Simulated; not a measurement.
{"material": "Pca2₁ CoAsS(010) on Fd-3m MgAl₂O₄(100)", "family": "junctions of semiconductors and insulators", "design": {"substrate": "MgAl2O4", "film": "CoAsS", "fit": 1}, "method": "One abrupt interface between two stoichiometric slabs in vacuum, at 0 K, with the film strained to the substrate. Indices are on the axes of each space group's standard setting. Each crystal was relaxed beforehand in r²SCAN+rVV10 in VASP. The learned potential PET-MAD ranked its faces and endings, and with D3 chose the arrangement, and but for magnetic metals and some other magnets set the film's thinning and inner displacements and each slab's far face, which DFT holds as they are. r²SCAN+rVV10 in our DFT code (PAW, 480 eV, dipole correction) relaxed up to 6 Å on each side of the interface, and the same atoms of each slab alone, for up to three pairs of endings. The values are those of the pair with the highest work of separation less the cost of its two cuts, which is the potential's less what the bare slabs gain in DFT. That pair's bare substrate is then looked up in a table, made once beforehand, of the slabs that this library's calculations relaxed for the same cut of that face. The lowest in the same cell and on the same k-mesh is taken, unless one on another mesh, or in a smaller cell that tiles this one, is clearly lower. Any with more paired anions is passed over. The table's slab is run as it stands, in this cell and on this k-mesh, and here it's 0.81 J/m² lower than the search's own. So the work of separation, the substrate's bare levels and the dipole are that slab's. The bare film is the search's own, and may not be its lowest. The field that carries the joined cell's band edges to the interface is still fitted with the search's own slab. Band edges are those of the unstrained bulk crystals in HSE06, plus any spin–orbit shift, lined up by the atoms' potentials in each slab's middle, and followed to the interface along any field there. The spin–orbit shifts of CoAsS are from r²SCAN in VASP.", "check_against_measurements": {"summary": "The valence offsets were compared with published measurements on 103 pairs, whatever face was measured, and the conduction offsets on 40, many of them derived from measured gaps. They were 0.91 and 0.93 eV off (root mean square). Half of the valence offsets were within 0.38 eV, but 19 missed by over 1 eV, and the worst by 3.9 eV. Sorted afterwards, those with a face that is said to be made neutral by a partly filled plane, or with a warning of a field, did no better than predicting no change, and those with a gap of over 6 eV were about 1.2 eV off. The work and the dipole are unchecked. About a fifth of the library was added after this comparison: most of its magnets, ordered alloys and semimetals, every crystal of over 24 atoms, and those with Pr, Nd or a noble gas.", "properties": {"valence offset": {"bar": "missed, with a mean error in a change of 0.92 eV, against a bar of 0.35 and 1.76 for predicting no change", "least_change_taken_as_resolved": "0.95 eV"}, "conduction offset": {"bar": "missed, with a mean error in a change of 0.70 eV, against a bar of 0.35 and 1.42 for predicting no change", "least_change_taken_as_resolved": "0.95 eV"}}}, "known_limit": "Our DFT code often warns that a k-mesh, which is shifted off Γ, lacks the crystal's symmetry. For 107 bulk crystals with that warning, the HSE06 gaps were within 0.1 eV of VASP's. Its effect on the slabs is untested.", "warnings": ["Nothing tests how far the two crystals would react in time, or whether this interface could be grown. Other faces, endings or oxygen contents can give very different values."], "caution": "Some of these results are doubtful; see the notes after them.", "substrate": {"formula": "MgAl2O4", "space_group": "Fd-3m", "lattice_lengths_A": [8.062, 8.062, 8.062], "face": "(100)", "cells_in_the_ending": 1, "outer_planes_before_relaxing": "AlO₂, Mg at 1.1 Å, Al₂O₄ at 2.1 Å (the cut goes through a plane of Al₂O₄, and leaves it partly filled, with AlO₂)", "on_the_relaxed_bare_face": "each element's outermost atom lies at a depth of 0.0 Å for O, 1.0 Å for Al and 1.2 Å for Mg", "hse06_gap_eV": 7.27, "r2scan_rvv10_gap_without_spin_orbit_coupling_eV": 6.22, "spin_orbit_coupling_included": false, "bare_ionisation_energy_eV": 8.99, "bare_electron_affinity_eV": 1.72}, "film": {"formula": "CoAsS", "space_group": "Pca2_1", "lattice_lengths_A": [5.544, 5.55, 5.539], "face": "(010)", "cells_in_the_ending": 1, "outer_planes_before_relaxing": "S₂, Co₂ at 0.6 Å, As₂ at 1.3 Å, As₂ at 2.8 Å", "on_the_relaxed_bare_face": "each element's outermost atom lies at a depth of 0.0 Å for S, 0.6 Å for Co and 1.1 Å for As", "note": "The lattice lengths are the unstrained crystal's, and the bare levels the strained film's.", "hse06_gap_eV": 1.74, "r2scan_rvv10_gap_without_spin_orbit_coupling_eV": 1.12, "spin_orbit_coupling_included": true, "bare_ionisation_energy_eV": 6.09, "bare_electron_affinity_eV": 4.35}, "fit": "1 cell of CoAsS(010) on 1 of MgAl₂O₄(100), with [100] along [011], in 32.5 Å² and 111 atoms; the film is strained by +2.9% and +2.8% in the plane and −0.9% along its normal", "values": {"valence_offset_eV": null, "conduction_offset_eV": null, "work_of_separation_J_per_m2": null, "shortest_distance_across_A": null, "interface_dipole_eV": null, "alignment": null}, "standard_errors": {}, "definitions": {"valence_offset_eV": "The film's valence edge less the substrate's.", "conduction_offset_eV": "The film's conduction edge less the substrate's.", "work_of_separation_J_per_m2": "The energy to part the interface into two relaxed slabs, with the film still strained.", "shortest_distance_across_A": "The shortest distance between an atom of the substrate and one of the film.", "interface_dipole_eV": "How far joining raises the film's levels against the substrate's, from where a common vacuum level puts them."}, "search": ["MgAl₂O₄ ends, before relaxing and in one cell of its face, in AlO₂, Mg at 1.1 Å, Al₂O₄ at 2.1 Å (the cut goes through a plane of Al₂O₄, and leaves it partly filled, with AlO₂)", "CoAsS ends, before relaxing and in one cell of its face, in S₂, Co₂ at 0.6 Å, As₂ at 1.3 Å, As₂ at 2.8 Å"], "other_endings": [], "bonding": null, "structure": {"cell_A": [[5.7, 0.0, 0.0], [0.0, 5.7, 0.0], [0.0, 0.0, 53.76]], "symbols": "O Al O Mg O O Al Al O O Mg O O Al Al O O Mg O O Al Al O O Mg O O Al Al O O Mg O O Al Al O O Mg O O Al Al O O Mg O O Al Al O O Mg O O Al Al O O Mg O Al O S S Co Co As As As As Co Co S S S S Co Co As As As As Co Co S S S S Co Co As As As As Co Co S S S S Co Co As As As As Co Co S S", "substrate_atoms": 63, "positions_from_the_learned_potential_A": [[1.28, 3.2, 6.74], [5.66, 3.94, 7.38], [4.09, 4.57, 7.29], [2.75, 3.1, 7.91], [5.61, 1.12, 8.99], [0.09, 4.37, 9.12], [4.18, 5.61, 9.03], [1.35, 0.05, 9.35], [2.71, 4.44, 9.36], [2.79, 1.27, 9.09], [0.01, 2.7, 10.16], [1.56, 0.08, 11.16], [4.09, 0.01, 11.04], [2.87, 1.45, 11.18], [2.83, 4.28, 11.2], [4.12, 2.85, 11.28], [1.57, 2.84, 11.3], [5.64, 5.7, 12.2], [2.85, 4.12, 13.09], [2.85, 1.58, 13.09], [1.43, 2.85, 13.2], [4.28, 2.85, 13.2], [0.0, 1.58, 13.31], [5.7, 4.12, 13.31], [2.85, -0.0, 14.21], [4.43, 2.85, 15.11], [1.27, 2.85, 15.11], [-0.0, 4.28, 15.22], [-0.0, 1.43, 15.22], [1.27, -0.0, 15.33], [4.43, -0.0, 15.33], [2.85, 2.85, 16.23], [5.7, 1.27, 17.13], [5.7, 4.43, 17.13], [4.28, -0.0, 17.23], [1.43, -0.0, 17.23], [2.85, 4.43, 17.34], [2.85, 1.27, 17.34], [5.7, 2.85, 18.24], [1.58, -0.0, 19.14], [4.12, -0.0, 19.14], [2.85, 1.43, 19.25], [2.85, 4.28, 19.25], [4.12, 2.85, 19.36], [1.58, 2.85, 19.36], [5.7, 5.65, 20.24], [2.85, 4.13, 21.18], [2.86, 1.57, 21.15], [1.43, 2.84, 21.25], [4.26, 2.87, 21.26], [5.66, 1.57, 21.29], [0.01, 4.09, 21.4], [2.94, 0.02, 22.32], [4.43, 2.79, 23.27], [1.27, 2.74, 23.12], [0.04, 4.19, 23.35], [5.63, 1.35, 23.1], [1.28, 0.07, 23.39], [4.56, 5.61, 23.38], [2.73, 2.87, 24.48], [1.1, 4.06, 25.24], [1.55, 0.04, 25.17], [2.77, 1.19, 25.43], [2.66, 0.69, 47.02], [1.31, 3.54, 47.01], [3.3, 4.35, 46.39], [0.67, 1.5, 46.39], [4.11, 2.15, 45.91], [5.57, 5.0, 45.91], [2.72, 5.02, 44.32], [1.25, 2.17, 44.32], [3.45, 1.49, 43.66], [0.52, 4.34, 43.66], [4.1, 3.64, 43.08], [5.57, 0.79, 43.08], [2.73, 0.8, 41.63], [1.23, 3.65, 41.63], [3.38, 4.33, 41.03], [0.58, 1.48, 41.03], [4.09, 2.15, 40.33], [5.57, 5.0, 40.33], [2.72, 5.0, 38.88], [1.24, 2.15, 38.88], [3.43, 1.48, 38.17], [0.53, 4.33, 38.17], [4.08, 3.65, 37.58], [5.58, 0.8, 37.58], [2.73, 0.8, 36.13], [1.23, 3.65, 36.13], [3.38, 4.33, 35.53], [0.58, 1.48, 35.53], [4.09, 2.15, 34.83], [5.57, 5.0, 34.83], [2.72, 5.0, 33.38], [1.24, 2.15, 33.38], [3.43, 1.48, 32.67], [0.53, 4.33, 32.67], [4.08, 3.65, 32.08], [5.58, 0.8, 32.08], [2.73, 0.8, 30.63], [1.24, 3.65, 30.63], [3.38, 4.33, 30.04], [0.59, 1.48, 30.03], [4.09, 2.14, 29.34], [5.58, 4.99, 29.34], [2.74, 5.01, 27.87], [1.24, 2.18, 27.87], [3.42, 1.53, 27.22], [0.52, 4.36, 27.19], [4.09, 3.64, 26.59], [5.57, 0.81, 26.57]], "relaxed_positions_A": [[1.28, 3.2, 6.74], [5.66, 3.94, 7.38], [4.09, 4.57, 7.29], [2.75, 3.1, 7.91], [5.61, 1.12, 8.99], [0.09, 4.37, 9.12], [4.18, 5.61, 9.03], [1.35, 0.05, 9.35], [2.71, 4.44, 9.36], [2.79, 1.27, 9.09], [0.01, 2.7, 10.16], [1.56, 0.08, 11.16], [4.09, 0.01, 11.04], [2.87, 1.45, 11.18], [2.83, 4.28, 11.2], [4.12, 2.85, 11.28], [1.57, 2.84, 11.3], [5.64, 5.7, 12.2], [2.85, 4.12, 13.09], [2.85, 1.58, 13.09], [1.43, 2.85, 13.2], [4.28, 2.85, 13.2], [0.0, 1.58, 13.31], [5.7, 4.12, 13.31], [2.85, 0.0, 14.21], [4.43, 2.85, 15.11], [1.27, 2.85, 15.11], [0.0, 4.28, 15.22], [0.0, 1.43, 15.22], [1.27, 0.0, 15.33], [4.43, 0.0, 15.33], [2.85, 2.85, 16.23], [5.7, 1.27, 17.13], [5.7, 4.43, 17.13], [4.28, 0.0, 17.23], [1.43, 0.0, 17.23], [2.85, 4.43, 17.34], [2.85, 1.27, 17.34], [5.7, 2.85, 18.24], [1.58, 0.0, 19.14], [4.12, 0.0, 19.14], [2.85, 1.43, 19.25], [2.85, 4.28, 19.25], [4.12, 2.85, 19.36], [1.58, 2.85, 19.36], [5.7, 5.65, 20.25], [2.85, 4.13, 21.18], [2.86, 1.57, 21.15], [1.43, 2.83, 21.26], [4.26, 2.86, 21.27], [5.66, 1.56, 21.3], [0.01, 4.08, 21.4], [2.94, 0.01, 22.33], [4.42, 2.79, 23.27], [1.27, 2.74, 23.12], [0.04, 4.19, 23.36], [5.63, 1.34, 23.1], [1.28, 0.06, 23.39], [4.56, 5.6, 23.39], [2.73, 2.87, 24.5], [1.1, 4.06, 25.25], [1.55, 0.04, 25.17], [2.76, 1.19, 25.44], [2.66, 0.71, 47.05], [1.31, 3.56, 47.05], [3.3, 4.37, 46.42], [0.67, 1.52, 46.43], [4.11, 2.17, 45.95], [5.57, 5.02, 45.94], [2.72, 5.04, 44.35], [1.25, 2.19, 44.35], [3.45, 1.51, 43.69], [0.52, 4.35, 43.69], [4.1, 3.65, 43.11], [5.57, 0.8, 43.11], [2.73, 0.82, 41.66], [1.24, 3.67, 41.66], [3.38, 4.35, 41.06], [0.59, 1.49, 41.06], [4.09, 2.17, 40.36], [5.58, 5.02, 40.36], [2.73, 5.02, 38.91], [1.24, 2.17, 38.91], [3.43, 1.49, 38.21], [0.53, 4.35, 38.21], [4.08, 3.67, 37.61], [5.58, 0.82, 37.61], [2.73, 0.82, 36.16], [1.24, 3.67, 36.16], [3.38, 4.35, 35.56], [0.59, 1.49, 35.56], [4.09, 2.17, 34.86], [5.58, 5.02, 34.86], [2.73, 5.02, 33.41], [1.24, 2.17, 33.41], [3.43, 1.49, 32.71], [0.53, 4.35, 32.71], [4.08, 3.67, 32.11], [5.58, 0.82, 32.11], [2.74, 0.82, 30.66], [1.23, 3.67, 30.65], [3.39, 4.34, 30.05], [0.58, 1.49, 30.05], [4.09, 2.16, 29.35], [5.58, 5.01, 29.35], [2.74, 5.01, 27.89], [1.23, 2.19, 27.88], [3.4, 1.54, 27.24], [0.52, 4.36, 27.21], [4.09, 3.65, 26.61], [5.56, 0.81, 26.6]], "largest_force_eV_per_A": 0.034}, "notes_on_the_results": {"warnings": ["MgAl₂O₄'s bare levels, and so the dipole, are those of its partly filled plane, and may be far from a real surface's. So may the line-up, where the crystals hardly bond.", "Alone, the slab of MgAl₂O₄ has rearranged, moving an atom of O by 2.8 Å. Its bare levels are that slab's, and the work is measured against it.", "The method joins the film to the table's slab again only where under 0.5 J/m² of work is left, so this joined cell is the search's own, and may not be the lowest. A lower one would have a higher work, and could have another line-up and dipole.", "The comparison with measurements had each search's own bare slabs and joined cell, so it doesn't test a work that is found this way.", "The comparison with measurements had no search of the whole zone, and took every spin–orbit shift from r²SCAN, so it doesn't test how the edges of CoAsS are found here."], "why_null": "Values of valence_offset_eV, conduction_offset_eV, work_of_separation_J_per_m2, shortest_distance_across_A, interface_dipole_eV, alignment and bonding that aren't known to be sound are left out."}, "run_times": ["structure search with the learned potential PET-MAD and D3 (111 atoms): 420 s on 16 vCPUs (AMD EPYC).", "r²SCAN+rVV10 potentials and edges of a bulk crystal in our DFT code, 2 runs (12 to 14 atoms): 4 to 11 s each on 16 vCPUs (AMD EPYC, Intel Xeon).", "HSE06 band edges of a bulk crystal in our DFT code, 2 runs (12 to 14 atoms): 11 to 16 s each on 16 vCPUs (AMD EPYC, Intel Xeon).", "r²SCAN+rVV10 relaxation of a slab in our DFT code, 3 runs (48 to 111 atoms): 52 to 292 s each on 16 vCPUs (AMD EPYC, Intel Xeon).", "r²SCAN+rVV10 single point of a slab in our DFT code, 3 runs (48 to 111 atoms): 24 to 136 s each on 16 vCPUs (AMD EPYC, Intel Xeon).", "r²SCAN+rVV10 single point of the table's slab in our DFT code (63 atoms): 21 s on 16 vCPUs (AMD EPYC).", "HSE06 band edges of MgAl₂O₄, at listed points and over the zone, in our DFT code (14 atoms): 17 s on 16 vCPUs (AMD EPYC).", "HSE06 band edges of CoAsS, at listed points and over the zone, in our DFT code (12 atoms): 25 s on 16 vCPUs (Intel Xeon)."]}